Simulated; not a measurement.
{"material": "WPt2", "structure_type": "space group Immm", "space_group": "Immm (71)", "method": "Plane-wave PAW DFT, on a perfect, fully ordered crystal. r²SCAN, PBEsol and RPBE each relaxed it at 0 K within its space group, and searched its primitive cell for a lower electronic or magnetic state. Each keeps its own lattice. The main method is r²SCAN, whose lattice and moments any further method takes, with no such search. Spin–orbit coupling is left out unless it's named. The values are thermal means at 295 K over the interpolated bands' Fermi surface, of both spins. ρλ is the resistivity times the mean free path if every state has the same path, and at equal specularity and reflection a lower one usually means that walls and grain boundaries cost less. Its mean is that of the mean conductivity. The ballistic conductance is per area of the named plane. Sheets are counted in the double-zone scheme where the space group sticks bands together. A separate HSE06 run did search for a lower state, and the doubts give its result. These values have no lab check of their own.", "conventional_cell_by_method": {"r²SCAN": {"a_A": 2.7729, "b_A": 3.9561, "c_A": 8.2997}, "PBEsol": {"a_A": 2.7607, "b_A": 3.9381, "c_A": 8.2623}, "RPBE": {"a_A": 2.8081, "b_A": 3.9936, "c_A": 8.3959}}, "primitive_cell_in_r²SCAN": {"vectors_A": [[-1.3865, 1.978, 4.1499], [1.3865, -1.978, 4.1499], [1.3865, 1.978, -4.1499]], "fractional_sites": [["W", 0.0, 0.0, 0.0], ["Pt", 0.3368, 0.3368, 0.0], ["Pt", 0.6632, 0.6632, 0.0]]}, "by_method": {"r²SCAN": {"rho_lambda_1e-16_ohm_m2": {"along a": 5.08, "along b": 11.1, "along c": 19.2, "mean": 8.86}, "ballistic_conductance_1e15_S_m2": {"(001)": 0.518, "(100)": 1.21, "(010)": 0.736, "(110)": 1.06, "(101)": 1.16, "(011)": 0.697, "(111)": 1.03, "mean over all planes": 0.846}, "area_of_both_spins_per_A2": 34.5, "mean_speed_1e5_m_s": 6.7, "states_per_eV_and_atom": 0.559}, "PBEsol": {"rho_lambda_1e-16_ohm_m2": {"along a": 4.97, "along b": 11.4, "along c": 18.3, "mean": 8.73}, "ballistic_conductance_1e15_S_m2": {"(001)": 0.54, "(100)": 1.23, "(010)": 0.733, "(110)": 1.08, "(101)": 1.18, "(011)": 0.695, "(111)": 1.05, "mean over all planes": 0.859}, "area_of_both_spins_per_A2": 35.0, "mean_speed_1e5_m_s": 6.53, "states_per_eV_and_atom": 0.563}, "RPBE": {"rho_lambda_1e-16_ohm_m2": {"along a": 5.26, "along b": 11.4, "along c": 19.5, "mean": 9.11}, "ballistic_conductance_1e15_S_m2": {"(001)": 0.509, "(100)": 1.17, "(010)": 0.717, "(110)": 1.03, "(101)": 1.12, "(011)": 0.68, "(111)": 1.0, "mean over all planes": 0.823}, "area_of_both_spins_per_A2": 33.5, "mean_speed_1e5_m_s": 6.13, "states_per_eV_and_atom": 0.611}, "r²SCAN with spin–orbit coupling": {"rho_lambda_1e-16_ohm_m2": {"along a": 5.2, "along b": 11.8, "along c": 23.7, "mean": 9.39}, "ballistic_conductance_1e15_S_m2": {"(001)": 0.444, "(100)": 1.17, "(010)": 0.702, "(110)": 1.02, "(101)": 1.12, "(011)": 0.659, "(111)": 0.989, "mean over all planes": 0.799}, "area_of_both_spins_per_A2": 32.6, "mean_speed_1e5_m_s": 6.28, "states_per_eV_and_atom": 0.569}, "LAK": {"rho_lambda_1e-16_ohm_m2": {"along a": 5.13, "along b": 11.2, "along c": 20.7, "mean": 9.02}, "ballistic_conductance_1e15_S_m2": {"(001)": 0.489, "(100)": 1.19, "(010)": 0.729, "(110)": 1.04, "(101)": 1.14, "(011)": 0.689, "(111)": 1.02, "mean over all planes": 0.831}, "area_of_both_spins_per_A2": 33.9, "mean_speed_1e5_m_s": 6.87, "states_per_eV_and_atom": 0.545}, "TASK": {"rho_lambda_1e-16_ohm_m2": {"along a": 5.14, "along b": 11.0, "along c": 19.5, "mean": 8.91}, "ballistic_conductance_1e15_S_m2": {"(001)": 0.51, "(100)": 1.19, "(010)": 0.739, "(110)": 1.05, "(101)": 1.15, "(011)": 0.7, "(111)": 1.03, "mean over all planes": 0.842}, "area_of_both_spins_per_A2": 34.3, "mean_speed_1e5_m_s": 7.06, "states_per_eV_and_atom": 0.53}, "HSE06": {"rho_lambda_1e-16_ohm_m2": {"along a": 5.38, "along b": 10.7, "along c": 24.4, "mean": 9.37}, "ballistic_conductance_1e15_S_m2": {"(001)": 0.443, "(100)": 1.14, "(010)": 0.737, "(110)": 1.01, "(101)": 1.09, "(011)": 0.685, "(111)": 0.982, "mean over all planes": 0.8}, "area_of_both_spins_per_A2": 32.6, "mean_speed_1e5_m_s": 7.88, "states_per_eV_and_atom": 0.458}}, "mean_rho_lambda": {"range_across_methods_as_percent_of_their_mean": 7.3, "over_copper's_in_the_same_functional": {"r²SCAN": 1.35, "PBEsol": 1.34, "RPBE": 1.32, "r²SCAN with spin–orbit coupling": 1.43, "LAK": 1.37, "TASK": 1.36, "HSE06": 1.42}}, "sheets_in_r²SCAN_at_0_K_with_at_least_1_percent_of_the_area": [{"copies": 1, "form": "open", "percent_of_the_area": 42.0, "mean_speed_1e5_m_s": 5.39}, {"copies": 1, "form": "open", "percent_of_the_area": 39.0, "mean_speed_1e5_m_s": 7.65}, {"copies": 1, "form": "open", "percent_of_the_area": 15.0, "mean_speed_1e5_m_s": 7.17}, {"copies": 2, "form": "closed, around holes", "percent_of_the_area": 3.5, "mean_speed_1e5_m_s": 8.31}], "percent_of_the_projected_states_within_0.1_eV_of_the_Fermi_level_in_r²SCAN": {"W s": 3, "W p": 1, "W d": 50, "Pt s": 3, "Pt p": 4, "Pt d": 39}, "notes_on_the_results": {"doubts": ["In HSE06 the program warned of a possible lower state, with a gap or unpaired spins, though true metals can get that warning too. A search of the primitive cell found none."]}, "run_times": ["relaxation of the crystal, with no result as it ran out of memory: 447 s on 32 vCPUs (AMD EPYC).", "r²SCAN relaxation of the crystal, with a search for lower electronic states, in the DFT code (3 atoms): 80 s on one H100.", "PBEsol relaxation of the crystal, with a search for lower electronic states, in the DFT code (3 atoms): 283 s on 32 vCPUs (AMD EPYC).", "RPBE relaxation of the crystal, with a search for lower electronic states, in the DFT code (3 atoms): 205 s on 32 vCPUs (AMD EPYC).", "r²SCAN Fermi surface, in the DFT code (3 atoms): 97 s on 16 vCPUs (Intel Xeon).", "PBEsol Fermi surface, in the DFT code (3 atoms): 15 s on 16 vCPUs (AMD EPYC).", "RPBE Fermi surface, in the DFT code (3 atoms): 15 s on 16 vCPUs (AMD EPYC).", "r²SCAN with spin–orbit coupling Fermi surface, in the DFT code (3 atoms): 244 s on 16 vCPUs (Intel Xeon).", "LAK Fermi surface, in the DFT code (3 atoms): 28 s on 16 vCPUs (AMD EPYC).", "TASK Fermi surface, in the DFT code (3 atoms): 48 s on 16 vCPUs (Intel Xeon).", "HSE06 Fermi surface, in the DFT code (3 atoms): 42 s on 16 vCPUs (AMD EPYC).", "HSE06 Fermi surface after a search for lower electronic states, in the DFT code (3 atoms): 257 s on 16 vCPUs (Intel Xeon)."]}